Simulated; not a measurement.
{"formula": "PbSi7P10", "space_group": "P1", "property": "Bader charges", "method": {"name": "r²SCAN, with Bader's analysis of the density", "program": "our DFT code", "known_error": "In our tests on over 100 crystals, our DFT code's and VASP's mean charges of an element differed by 0.01 e in the median, and by about 0.3 e at most, in perchlorates, where our DFT code's match a calculation with all the electrons."}, "notes": ["Sites are numbered by element in the order of the structure's list, and are given only where an element's atoms differ by 0.05 e or more.", "A Bader charge is not an oxidation state: in a salt it's usually smaller, and in an alloy it also counts how the atoms share the space.", "Our own script averages the atoms' charges, and gives any maximum of the density on a bond between two like atoms of a non-metal or metalloid to those atoms.", "The values leave out spin–orbit coupling."], "caution": "The crystal's structure or ground state is in some doubt; see the notes after the results.", "structure": {"cell": {"a": 6.238, "b": 8.131, "c": 8.136, "alpha": 107.46, "beta": 105.02, "gamma": 97.63}, "sites": [["Pb", "1a", 0.0066, -0.0009, 0.0017], ["Si", "1a", 0.1321, 0.526, 0.154], ["Si", "1a", 0.2312, 0.3498, 0.5211], ["Si", "1a", 0.4939, 0.7934, 0.5978], ["Si", "1a", 0.5903, 0.6052, 0.9711], ["Si", "1a", 0.6753, 0.4408, 0.3354], ["Si", "1a", 0.7605, 0.2369, 0.6839], ["Si", "1a", 0.935, 0.8809, 0.404], ["P", "1a", 0.0743, 0.1536, 0.6298], ["P", "1a", 0.2512, 0.8077, 0.3442], ["P", "1a", 0.3232, 0.6235, 0.7299], ["P", "1a", 0.4117, 0.406, 0.0688], ["P", "1a", 0.5065, 0.2354, 0.4255], ["P", "1a", 0.6035, 0.0632, 0.8079], ["P", "1a", 0.6901, 0.8857, 0.1539], ["P", "1a", 0.8107, 0.7117, 0.5517], ["P", "1a", 0.8885, 0.5195, 0.8915], ["P", "1a", 0.9724, 0.3314, 0.2594]], "relaxed_in": "r²SCAN", "starting_structure": "a guess, made by putting other elements into another crystal's structure, and relaxing or resizing it with learned potentials"}, "values": {"mean_charges_e": {"Pb": 0.81, "Si": 2.04, "P": -1.51}, "charges_of_unlike_sites_e": {"Si1": 2.08, "Si2": 2.06, "Si3": 2.03, "Si4": 2.05, "Si5": 2.01, "Si6": 2.03, "Si7": 2.05, "P1": -1.54, "P2": -1.58, "P3": -1.51, "P4": -1.51, "P5": -1.54, "P6": -1.35, "P7": -1.37, "P8": -1.58, "P9": -1.57, "P10": -1.58}, "mean_basin_volumes_Å3": {"Pb": 29.1, "Si": 9.0, "P": 27.8}}, "ground_state": {"method": "r²SCAN", "program": "our DFT code", "energy_above_hull_meV_per_atom": 0, "magnetic_order": "none"}, "notes_on_the_results": {"notes": ["The remaining notes are on the crystal's structure and ground state.", "Spin–orbit coupling narrows the gap in r²SCAN little, if at all. In our tests on such compounds of Pb, Bi or Po, that gap was typically 20 to 30% narrower than HSE06's, which may itself be too wide."]}, "run_times": {"this_property": ["Our DFT code, r²SCAN single point with Bader charges (18 atoms, 120 k-points): 31 s on 16 vCPUs (Intel Xeon)."]}}